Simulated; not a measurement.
{"material": "P-6m2 WC(10-10) on P6₃mc BeO(11-20)", "family": "metals on semiconductors and insulators", "design": {"substrate": "BeO", "film": "WC", "fit": 1}, "method": "One abrupt interface between two stoichiometric slabs in vacuum, at 0 K, with the film strained to the substrate. Indices are on the axes of each space group's standard setting. Each crystal was relaxed beforehand in r²SCAN+rVV10 in VASP. The learned potential PET-MAD ranked its faces and endings, and with D3 chose the arrangement, and but for magnetic metals and some other magnets set the film's thinning and inner displacements and each slab's far face, which DFT holds as they are. r²SCAN+rVV10 in our DFT code (PAW, 480 eV, dipole correction) relaxed up to 6 Å on each side of the interface, and the same atoms of each slab alone, for up to three pairs of endings. The values are those of the pair with the highest work of separation less the cost of its two cuts, which is the potential's less what the bare slabs gain in DFT. Band edges are those of the unstrained bulk crystals in HSE06, plus any spin–orbit shift from r²SCAN in VASP, lined up by the atoms' potentials in each slab's middle, and followed to the interface along any field there.", "check_against_measurements": {"summary": "The barriers were compared with published measurements on 249 pairs, whatever face was measured and with a pair's two barriers related by its measured gap, and were 0.45 eV off for electrons and 0.53 for holes (root mean square), with the largest misses on wide gaps. Their differences between two substrates under one metal beat predicting none, though for electrons only narrowly without the gaps of over 5 eV, but those between two metals on one substrate didn't: they were 0.44 eV off against 0.38, though 70% of those measured at 0.2 eV or more had the right sign. The works were compared with those of 62 pairs, mostly from liquid drops on ceramics or glass and then raised by 28% (the median by which the solid metals' calculated surface energies exceed their liquids' measured surface tensions), and were 0.76 J/m² too high on average, most of all on nitrides, SiC and diamond, and their differences were worse than predicting none (1.04 against 0.54 J/m²). The dipole is unchecked. Where two metals' barriers were calculated to differ by 0.65 eV or more, the measured difference was typically a third of that, so a ranking of metals is the calculation's, and may not hold in real contacts. The 25 electron barriers that were calculated at 0.6 eV or less, with 1.5 eV or more for holes, were 0.5 eV too low on average. About a fifth of the library was added after this comparison: most of its magnets, ordered alloys and semimetals, every crystal of over 24 atoms, and those with Pr, Nd or a noble gas. Eleven electron barriers with those metals, seven of them Cr's, were then 0.77 eV off, or 0.43 without Cr on BN, which was 2.2 eV too low. Three more were stopped unfinished.", "properties": {"electron barrier": {"bar": "missed, with an error in a change of substrate of 0.63 eV, against a bar of 0.40 and 1.31 for predicting no change", "least_change_taken_as_resolved": "0.65 eV"}, "hole barrier": {"bar": "missed, with an error in a change of substrate of 0.80 eV, against a bar of 0.40 and 1.71 for predicting no change", "least_change_taken_as_resolved": "0.8 eV"}}, "failed": {"a barrier's change between two metals on one substrate": "an error of 0.44 eV, against a bar of 0.40 and 0.38 for predicting no change", "work of separation": "an error in a change of 1.04 J/m², against a bar of 0.45 and 0.54 for predicting no change"}}, "known_limit": "Against measurements of liquid metals on crystals with a gap, this method's works of separation did worse than predicting no change. They are those of ideal, clean faces, and can be many times the measured ones, above all on diamond, SiC and nitrides.", "warnings": ["Nothing tests how far the two crystals would react in time, or whether this interface could be grown. Other faces, endings or oxygen contents can give very different values."], "substrate": {"formula": "BeO", "space_group": "P6_3mc", "lattice_lengths_A": [2.689, 2.689, 4.366], "face": "(11-20)", "cells_in_the_ending": 1, "outer_planes_before_relaxing": "Be₂O₂, Be₂O₂ at 1.3 Å, Be₂O₂ at 2.7 Å", "on_the_relaxed_bare_face": "each element's outermost atom lies at a depth of 0.0 Å for O and 0.2 Å for Be", "hse06_gap_eV": 9.59, "r2scan_rvv10_gap_without_spin_orbit_coupling_eV": 8.51, "spin_orbit_coupling_included": false, "bare_ionisation_energy_eV": 8.56, "bare_electron_affinity_eV": -1.03}, "film": {"formula": "WC", "space_group": "P-6m2", "lattice_lengths_A": [2.905, 2.905, 2.833], "face": "(10-10)", "cells_in_the_ending": 1, "outer_planes_before_relaxing": "C, W at 0.8 Å, C at 2.5 Å", "on_the_relaxed_bare_face": "each element's outermost atom lies at a depth of 0.0 Å for C and 0.6 Å for W", "note": "The lattice lengths are the unstrained crystal's, and the bare levels the strained film's.", "bare_work_function_eV": 5.55}, "fit": "5 cells of WC(10-10) on 2 of BeO(11-20), with [2-423] along [1-101], in 40.7 Å² and 146 atoms; the film is strained by +1.8% and −2.9% in the plane and +0.4% along its normal", "values": {"electron_barrier_eV": 5.0, "hole_barrier_eV": 4.6, "work_of_separation_J_per_m2": 0.38, "shortest_distance_across_A": 1.58, "interface_dipole_eV": 1.58}, "standard_errors": {}, "definitions": {"electron_barrier_eV": "The substrate's conduction edge less the Fermi level.", "hole_barrier_eV": "The Fermi level less the substrate's valence edge.", "work_of_separation_J_per_m2": "The energy to part the interface into two relaxed slabs, with the film still strained.", "shortest_distance_across_A": "The shortest distance between an atom of the substrate and one of the film.", "interface_dipole_eV": "How far joining raises the film's levels against the substrate's, from where a common vacuum level puts them."}, "search": ["the learned potential PET-MAD, with D3's dispersion, relaxed 32 placings, and has a work of separation of 0.36 J/m² for this one", "BeO ends, before relaxing and in one cell of its face, in Be₂O₂, Be₂O₂ at 1.3 Å, Be₂O₂ at 2.7 Å", "WC ends, before relaxing and in one cell of its face, in C, W at 0.8 Å, C at 2.5 Å"], "other_endings": [], "bonding": "shortest distance across 1.58 Å (C–O, the film's atom first); contacts within 1.17 times their covalent radii and 0.7 Å of both atoms' shortest: C–O 4.9 per nm² at 1.58–1.59 Å, C–Be 4.9 per nm² at 1.84–1.96 Å, W–O 4.9 per nm² at 2.47–2.49 Å, W–Be 7.4 per nm² at 2.58–2.80 Å", "structure": {"cell_A": [[4.366, 4.657, 0.0], [-4.366, 4.657, 0.0], [0.0, 0.0, 40.32]], "symbols": "Be Be O O Be Be O O Be Be O O Be Be O O Be Be O O Be Be O O Be Be O O Be Be O O Be Be O O Be Be O O Be Be O O Be Be O O Be Be O O Be Be O O Be Be O O Be Be O O Be Be O O Be Be O O Be Be O O Be Be O O Be Be O O Be Be O O Be Be O O Be Be O O W C W C W C W C W C W C W C W C W C W C W C W C W C W C W C W C W C W C W C W C W C W C W C W C W C", "substrate_atoms": 96, "positions_from_the_learned_potential_A": [[-0.11, 5.27, 6.8], [2.07, 4.05, 6.8], [-1.61, 5.41, 6.62], [0.57, 3.9, 6.62], [0.0, 7.75, 7.88], [-2.18, 6.23, 7.88], [2.72, 3.11, 7.91], [0.54, 1.55, 7.92], [-0.0, 5.43, 9.29], [2.18, 3.89, 9.29], [-1.65, 5.44, 9.27], [0.53, 3.88, 9.27], [-0.0, 7.76, 10.61], [-2.18, 6.21, 10.61], [2.72, 3.1, 10.61], [0.53, 1.55, 10.61], [-0.0, 5.43, 11.95], [2.18, 3.88, 11.95], [-1.65, 5.43, 11.95], [0.53, 3.88, 11.95], [-0.0, 7.76, 13.3], [-2.18, 6.21, 13.3], [2.72, 3.1, 13.3], [0.53, 1.55, 13.3], [-0.0, 5.43, 14.64], [2.18, 3.88, 14.64], [-1.65, 5.43, 14.64], [0.53, 3.88, 14.64], [-0.0, 7.76, 15.99], [-2.18, 6.21, 15.99], [2.72, 3.1, 15.99], [0.53, 1.55, 15.99], [-0.0, 5.44, 17.31], [2.18, 3.88, 17.31], [-1.64, 5.43, 17.34], [0.54, 3.89, 17.33], [-0.01, 7.77, 18.64], [-2.2, 6.2, 18.65], [2.71, 3.09, 18.69], [0.54, 1.56, 18.66], [-0.02, 5.42, 19.98], [2.15, 3.88, 19.98], [-1.64, 5.39, 20.02], [0.54, 3.94, 20.0], [0.02, 7.76, 21.21], [-2.28, 6.07, 21.3], [2.77, 2.97, 21.33], [0.58, 1.74, 21.23], [-0.11, 0.61, 6.8], [-2.29, 4.05, 6.8], [2.76, 5.41, 6.62], [0.57, 8.56, 6.62], [0.0, 3.09, 7.88], [2.19, 6.23, 7.88], [-1.65, 3.11, 7.91], [0.54, 6.21, 7.92], [-0.0, 0.77, 9.29], [-2.19, 3.89, 9.29], [2.72, 5.44, 9.27], [0.53, 8.53, 9.27], [-0.0, 3.1, 10.61], [2.18, 6.21, 10.61], [-1.65, 3.1, 10.61], [0.53, 6.21, 10.61], [-0.0, 0.78, 11.95], [-2.18, 3.88, 11.95], [2.72, 5.43, 11.95], [0.53, 8.54, 11.95], [-0.0, 3.1, 13.3], [2.18, 6.21, 13.3], [-1.65, 3.1, 13.3], [0.53, 6.21, 13.3], [-0.0, 0.78, 14.64], [-2.18, 3.88, 14.64], [2.72, 5.43, 14.64], [0.53, 8.54, 14.64], [-0.0, 3.1, 15.99], [2.18, 6.21, 15.99], [-1.65, 3.1, 15.99], [0.53, 6.21, 15.99], [-0.0, 0.78, 17.31], [-2.18, 3.88, 17.31], [2.72, 5.43, 17.33], [0.53, 8.54, 17.33], [-0.01, 3.11, 18.64], [2.18, 6.2, 18.65], [-1.65, 3.09, 18.66], [0.54, 6.23, 18.69], [0.0, 0.82, 20.0], [-2.2, 3.85, 19.99], [2.74, 5.37, 19.99], [0.53, 8.58, 20.0], [-0.1, 3.18, 21.28], [2.34, 6.15, 21.3], [-1.68, 3.01, 21.24], [0.66, 6.31, 21.32], [-1.92, 2.9, 33.7], [0.69, 6.63, 32.97], [2.0, 6.16, 31.26], [1.13, 8.02, 30.4], [-1.92, 2.9, 28.72], [0.7, 6.63, 27.88], [2.01, 6.16, 26.19], [1.15, 8.02, 25.34], [-1.9, 2.91, 23.59], [0.64, 6.58, 22.84], [1.57, 4.76, 33.7], [-0.18, 3.83, 32.97], [1.13, 3.37, 31.26], [0.26, 5.23, 30.4], [1.57, 4.76, 28.72], [-0.18, 3.83, 27.88], [1.13, 3.36, 26.2], [0.26, 5.23, 25.39], [1.57, 4.75, 23.73], [-0.1, 3.87, 22.95], [0.7, 1.97, 33.7], [3.31, 5.7, 32.97], [0.26, 0.57, 31.26], [-0.62, 2.44, 30.4], [0.7, 1.97, 28.72], [3.32, 5.7, 27.88], [0.26, 0.57, 26.19], [-0.62, 2.43, 25.31], [0.67, 1.96, 23.58], [3.23, 5.63, 22.93], [-0.18, 8.49, 33.7], [2.44, 2.9, 32.97], [-0.62, 7.09, 31.26], [2.88, 4.3, 30.4], [-0.18, 8.49, 28.72], [2.44, 2.9, 27.88], [-0.61, 7.09, 26.2], [2.88, 4.29, 25.38], [-0.14, 8.53, 23.69], [2.51, 2.92, 22.86], [-1.05, 5.69, 33.7], [-2.8, 4.76, 32.97], [-1.49, 4.3, 31.26], [-2.36, 6.16, 30.4], [-1.05, 5.69, 28.72], [-2.8, 4.76, 27.88], [-1.49, 4.29, 26.19], [-2.38, 6.17, 25.35], [-1.07, 5.65, 23.71], [-2.76, 4.78, 22.95]], "relaxed_positions_A": [[-0.11, 5.27, 6.8], [2.07, 4.05, 6.8], [-1.61, 5.41, 6.62], [0.57, 3.9, 6.62], [0.0, 7.75, 7.88], [-2.18, 6.23, 7.88], [2.72, 3.11, 7.91], [0.54, 1.55, 7.92], [-0.0, 5.43, 9.29], [2.18, 3.89, 9.29], [-1.65, 5.44, 9.27], [0.53, 3.88, 9.27], [-0.0, 7.76, 10.61], [-2.18, 6.21, 10.61], [2.72, 3.1, 10.61], [0.53, 1.55, 10.61], [-0.0, 5.43, 11.95], [2.18, 3.88, 11.95], [-1.65, 5.43, 11.95], [0.53, 3.88, 11.95], [-0.0, 7.76, 13.3], [-2.18, 6.21, 13.3], [2.72, 3.1, 13.3], [0.53, 1.55, 13.3], [-0.0, 5.43, 14.64], [2.18, 3.88, 14.64], [-1.65, 5.43, 14.64], [0.53, 3.88, 14.64], [-0.0, 7.76, 15.99], [-2.18, 6.21, 15.99], [2.72, 3.1, 15.99], [0.53, 1.55, 15.99], [0.0, 5.44, 17.34], [2.18, 3.88, 17.34], [-1.65, 5.43, 17.33], [0.54, 3.89, 17.33], [-0.01, 7.77, 18.67], [-2.19, 6.2, 18.67], [2.71, 3.09, 18.7], [0.54, 1.56, 18.65], [-0.01, 5.42, 20.04], [2.15, 3.87, 20.04], [-1.63, 5.4, 20.02], [0.54, 3.94, 20.0], [0.05, 7.76, 21.28], [-2.3, 6.08, 21.31], [2.76, 2.97, 21.4], [0.58, 1.73, 21.2], [-0.11, 0.61, 6.8], [-2.29, 4.05, 6.8], [2.76, 5.41, 6.62], [0.57, 8.56, 6.62], [0.0, 3.09, 7.88], [2.19, 6.23, 7.88], [-1.65, 3.11, 7.91], [0.54, 6.21, 7.92], [-0.0, 0.77, 9.29], [-2.19, 3.89, 9.29], [2.72, 5.44, 9.27], [0.53, 8.53, 9.27], [-0.0, 3.1, 10.61], [2.18, 6.21, 10.61], [-1.65, 3.1, 10.61], [0.53, 6.21, 10.61], [-0.0, 0.78, 11.95], [-2.18, 3.88, 11.95], [2.72, 5.43, 11.95], [0.53, 8.54, 11.95], [-0.0, 3.1, 13.3], [2.18, 6.21, 13.3], [-1.65, 3.1, 13.3], [0.53, 6.21, 13.3], [-0.0, 0.78, 14.64], [-2.18, 3.88, 14.64], [2.72, 5.43, 14.64], [0.53, 8.54, 14.64], [-0.0, 3.1, 15.99], [2.18, 6.21, 15.99], [-1.65, 3.1, 15.99], [0.53, 6.21, 15.99], [-0.0, 0.78, 17.33], [-2.18, 3.88, 17.33], [2.71, 5.43, 17.33], [0.53, 8.54, 17.33], [0.0, 3.11, 18.67], [2.19, 6.2, 18.68], [-1.65, 3.1, 18.65], [0.53, 6.22, 18.7], [0.01, 0.81, 20.02], [-2.19, 3.85, 20.01], [2.74, 5.37, 20.0], [0.53, 8.57, 20.02], [-0.09, 3.18, 21.31], [2.37, 6.18, 21.32], [-1.65, 3.02, 21.21], [0.69, 6.29, 21.37], [-1.91, 2.9, 33.75], [0.71, 6.63, 33.02], [2.02, 6.16, 31.31], [1.14, 8.03, 30.45], [-1.91, 2.9, 28.77], [0.71, 6.63, 27.93], [2.03, 6.17, 26.25], [1.15, 8.02, 25.38], [-1.89, 2.91, 23.67], [0.64, 6.61, 22.93], [1.58, 4.76, 33.75], [-0.17, 3.83, 33.02], [1.15, 3.37, 31.31], [0.27, 5.23, 30.45], [1.58, 4.76, 28.77], [-0.16, 3.83, 27.93], [1.14, 3.37, 26.25], [0.28, 5.23, 25.43], [1.59, 4.76, 23.8], [-0.08, 3.85, 23.02], [0.71, 1.97, 33.75], [3.33, 5.7, 33.02], [0.27, 0.57, 31.31], [-0.6, 2.44, 30.45], [0.71, 1.97, 28.77], [3.33, 5.7, 27.93], [0.27, 0.58, 26.25], [-0.6, 2.44, 25.38], [0.68, 1.97, 23.68], [3.22, 5.67, 23.01], [-0.16, 8.49, 33.75], [2.45, 2.9, 33.02], [-0.6, 7.09, 31.31], [2.89, 4.3, 30.45], [-0.16, 8.49, 28.77], [2.46, 2.9, 27.93], [-0.6, 7.1, 26.25], [2.89, 4.29, 25.43], [-0.12, 8.54, 23.74], [2.52, 2.92, 22.96], [-1.04, 5.7, 33.75], [-2.79, 4.77, 33.02], [-1.47, 4.3, 31.31], [-2.35, 6.16, 30.45], [-1.04, 5.7, 28.77], [-2.78, 4.77, 27.93], [-1.48, 4.3, 26.25], [-2.35, 6.18, 25.4], [-1.07, 5.65, 23.76], [-2.75, 4.8, 22.98]], "largest_force_eV_per_A": 0.013}, "run_times": ["structure search with the learned potential PET-MAD and D3 (146 atoms): 406 s on 16 vCPUs (AMD EPYC).", "r²SCAN+rVV10 potentials and edges of a bulk crystal in our DFT code (4 atoms): 3 s on 16 vCPUs (AMD EPYC).", "HSE06 band edges of a bulk crystal in our DFT code (4 atoms): 4 s on 16 vCPUs (AMD EPYC).", "r²SCAN+rVV10 relaxation of a slab in our DFT code, 3 runs (50 to 146 atoms): 66 to 607 s each on 16 vCPUs (AMD EPYC).", "r²SCAN+rVV10 single point of a slab in our DFT code, 3 runs (50 to 146 atoms): 20 to 209 s each on 16 vCPUs (AMD EPYC, Intel Xeon)."]}